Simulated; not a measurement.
{"formula": "AlAsS4", "space_group": "P-42c", "property": "effective masses", "method": {"name": "r²SCAN+rVV10 without spin–orbit coupling or phonons, as the bare bands' conductivity masses, averaged over each edge's carriers at 300 K", "program": "The DFT code and BoltzTraP2 26.3.1", "known_error": "In our tests against HSE06 with spin–orbit coupling, r²SCAN's mean masses were 8% off for the electrons of 12 semiconductors and 13% off for the holes of nine, which were mostly too light."}, "notes": ["A carrier's mass is the harmonic mean over directions.", "The distance to the next band is the least at one k-point, among the states within 0.1 eV of the edge.", "A density-of-states mass gives the effective density of states at 300 K, and can lie under the conductivity mass where a band isn't parabolic.", "The remaining notes are on the crystal's structure and ground state.", "The gap in r²SCAN+rVV10 is typically 20 to 30% too narrow, by our tests."], "structure": {"cell": {"a": 5.874, "c": 8.735}, "sites": [["Al", "2a", 0, 0, 0.25], ["As", "2b", 0.5, 0, 0.25], ["S", "8n", 0.205, 0.2611, 0.6166]], "relaxed_in": "r²SCAN+rVV10", "starting_structure": "a guess, made by putting other elements into another crystal's structure, and relaxing or resizing it with learned potentials"}, "values": {"electron_mass_mₑ": 1.3, "electron_masses_by_direction_mₑ": {"in the ab plane": 1.7, "along c": 0.97}, "electron_density_of_states_mass_mₑ": 1.3, "effective_density_of_conduction_states_at_300_K_per_cm3": 3.6e+19, "conduction_bottom_at": "Γ", "distance_to_the_next_conduction_band_eV": 0.38, "hole_mass_mₑ": 1.5, "hole_masses_by_direction_mₑ": {"in the ab plane": 1.6, "along c": 1.3}, "hole_density_of_states_mass_mₑ": 1.3, "effective_density_of_valence_states_at_300_K_per_cm3": 3.8e+19, "valence_top_at": "M", "distance_to_the_next_valence_band_eV": 0.44}, "ground_state": {"method": "r²SCAN+rVV10", "program": "dft", "energy_above_hull_meV_per_atom": 87, "magnetic_order": "none"}, "run_times": {"this_property": ["r²SCAN+rVV10 single point with band energies (12 atoms, 36 k-points, bands at 30 k-points): 12 s on 4 vCPUs (AMD EPYC).", "r²SCAN+rVV10 single point with band energies, 4 runs (12 atoms, 36 k-points): from 9 s (bands at 73 k-points) to 17 s (bands at 320 k-points) on 16 vCPUs, summing to 56 s.", "BoltzTraP2, band interpolation and Boltzmann transport (12 atoms, 5 bands, 251 irreducible k-points): 3 s on 4 vCPUs (Intel Xeon).", "Together these used 16 vCPU-minutes."]}}